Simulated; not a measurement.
{"property": "nucleation of a metal on a surface: a small cluster, flat against heaped", "metal": "Au", "atoms": 6, "substrate": "bare θ-TaN(0001), ending in Ta", "series": ["Au clusters on bare θ-TaN(0001), ending in Ta, by the number of atoms", "Clusters of 6 atoms on bare θ-TaN(0001), ending in Ta, by the metal", "Clusters of 6 Au atoms, by the substrate"], "slab": "The slab was cut from the bulk crystal, with 7 atomic layers, and Ta outermost on both sides. The lowest 3 are held at the bulk's places. Its cell has 84 atoms. θ-TaN has the structure of WC, and isn't the usual hexagonal phase, ε. Barrier films are mostly cubic or amorphous.", "method": "Plane-wave PAW DFT, with a dipole correction, a 3×3 k-mesh and 0.15 eV of Gaussian smearing, from which the energies are extrapolated to none. PBEsol (cutoff 510 eV) chose the structures. r²SCAN+rVV10 (510 eV) and RPBE (510 eV) relaxed those again wherever they give a value, with no wider search. All are on r²SCAN+rVV10's lattice. In the DFT code each final energy had a search for lower electronic states with collinear spins, which doesn't try every magnetic order. There is no spin–orbit, zero-point or thermal term, and no vibrations were calculated. The free atom is in each method's lowest state, which needn't be the real atom's.", "search": "The learned potentials PET-MAD-S v1.6.0 and PET-OMat-S v1.0.0 (with D3) and a third one relaxed 490 random, grown and altered starts, and any that split or came within 4.3 Å of its periodic image was dropped. PBEsol at 450 eV on a 2×2 k-mesh shifted off Γ began to relax 21 of their low structures, and went on with 6, of which 3 had the full settings. A potential also chose some of the relaxations' steps, but every structure here ends on DFT's own forces (at most 0.06 eV/Å, or 0.08 in the other relaxed methods).", "definitions": "A cluster is heaped if an atom sits on top of others, or stands over 1.2 Å above one and clearly further from the slab, so an upright one counts. Any other is called flat, and can be tilted, puckered or even three-dimensional. Either may be a saddle. One under which a bond of the slab has parted counts apart, as reacted. Reactions, alloying and defects weren't searched for. But for their difference, the energies are of the lower of flat and heaped, and a positive binding is a gain.", "known_errors": "This method missed our own marks against measurements. In r²SCAN+rVV10, dimers' binding on metals had a median error of 47% (0.09 eV; always guessing the measured median gives 34%), too strong in 6 of 14, with the right sign in 10 of 11 changes over 0.1 eV. Lone atoms' binding, nearly all on metals, had a median error of 26% (0.53 eV; always guessing the measured median gives 15%), too strong in 21 of 26, with the right sign in 48 of 62 changes over 0.1 eV. Whether the flat cluster of six is the lower gave the observed wetting in 50 of 59 pairs, and wrongly said 'wets' in 9 and 'does not wet' in 0, while guessing that metals alone are wetted gets 50. No nitride, silica or passivated face was among these. A search of twice the effort from another seed, on 25 random pairs of this sort, ended over 0.1 eV lower for 8 of 129 structures and as much higher for 1 (by at most 1.2 eV, or 11% of that one's binding against free atoms). It found 6 forms that the first hadn't, and missed 3. With a denser mesh (and a metal one layer thicker) or a wider sheet, the binding per atom of 12 clusters of four against free atoms moved by at most 0.09 eV (2%). Heaped less flat moved by at most 0.11 eV (10% of its mean size), but for one case whose new search missed the lowest heap, by 2.0 eV.", "doubts": ["Some of these results are doubtful; see the notes after them."], "energies_eV": {"heaped less flat, for the whole cluster (positive if flat is lower)": {"PBEsol": 1.23, "r²SCAN+rVV10": 1.27, "RPBE": 0.82}, "binding per atom, against lone adatoms": {"PBEsol": 0.0, "r²SCAN+rVV10": -0.05, "RPBE": -0.19}, "binding of the last atom, against a lone adatom": {"PBEsol": 0.01, "r²SCAN+rVV10": -0.03, "RPBE": -0.28}, "energy per atom over the bulk metal": {"PBEsol": -0.87, "r²SCAN+rVV10": -0.86, "RPBE": -0.98}, "binding per atom, against free atoms": {"PBEsol": 4.61, "r²SCAN+rVV10": 4.68, "RPBE": 3.43}, "binding against two clusters, of 4 and 2 atoms": {"PBEsol": 0.06, "r²SCAN+rVV10": 0.01, "RPBE": -0.44}, "binding against two clusters, of 3 and 3 atoms": {"PBEsol": 0.02, "r²SCAN+rVV10": -0.04, "RPBE": -0.57}}, "agreement_on_the_sign": {"heaped less flat, for the whole cluster (positive if flat is lower)": "all 3 methods agree", "binding per atom, against lone adatoms": "too close to tell, as a value is within 0.04 eV of zero"}, "structures_in_PBEsol": {"surface_cell_ang": [[10.15, 0.0], [-5.07, 8.79]], "flat": {"shape": "planar", "raised_atoms": 0, "distances_between_neighbours_ang": [2.93, 2.93, 2.93, 2.93, 2.93, 2.93, 2.95, 2.95, 2.95], "each_atom's_nearest_in_the_slab_ang": ["Ta 2.71, Ta 2.77, Ta 2.77", "Ta 2.71, Ta 2.77, Ta 2.77", "Ta 2.71, Ta 2.77, Ta 2.77", "Ta 2.69, Ta 2.69, Ta 2.71", "Ta 2.69, Ta 2.69, Ta 2.71", "Ta 2.69, Ta 2.69, Ta 2.71"], "heights_over_the_clean_slab's_highest_atom_but_H_ang": [2.18, 2.18, 2.18, 2.07, 2.07, 2.07], "largest_move_of_a_slab_atom_but_H_ang": 0.07, "bader_charge_e": -3.53, "atoms'_Hirshfeld_moments_muB": [0.0, 0.0, 0.0, 0.0, 0.0, 0.0], "moment_of_the_cell_muB": 0.0, "work_function_eV": 4.18, "binding_within_the_cluster_lifted_off_and_frozen_eV": 11.25, "binding_of_that_frozen_cluster_to_the_slab_eV": 16.39, "distance_to_its_periodic_image_ang": 5.1, "atoms_from_its_middle_ang": ["Au 0.85 1.47 0.06", "Au -1.71 0.00 0.06", "Au 0.85 -1.48 0.05", "Au -1.69 -2.93 -0.06", "Au 3.38 0.00 -0.06", "Au -1.69 2.93 -0.06"], "nearest_slab_atoms_ang": ["Ta 2.56 1.51 -2.12", "Ta 0.03 2.97 -2.12", "Ta -2.59 -1.46 -2.12", "Ta 0.03 -2.97 -2.12", "Ta -2.59 1.46 -2.12", "Ta 2.56 -1.51 -2.12", "Ta 0.00 0.00 -2.05", "Ta -2.56 -4.44 -2.13", "Ta -2.56 4.44 -2.13", "Ta 5.13 0.00 -2.13"]}, "heaped": {"shape": "three-dimensional", "raised_atoms": 1, "distances_between_neighbours_ang": [2.71, 2.71, 2.74, 2.93, 2.97, 2.97, 2.98, 3.01, 3.02, 3.07], "each_atom's_nearest_in_the_slab_ang": ["Ta 2.70, Ta 2.72, Ta 2.72", "Ta 2.72, Ta 2.76, Ta 2.76", "Ta 2.70, Ta 2.72, Ta 2.74", "Ta 4.51", "Ta 2.71, Ta 2.71, Ta 2.73", "Ta 2.69, Ta 2.70, Ta 2.70"], "heights_over_the_clean_slab's_highest_atom_but_H_ang": [2.1, 2.16, 2.12, 4.22, 2.12, 2.09], "largest_move_of_a_slab_atom_but_H_ang": 0.06, "bader_charge_e": -3.08, "atoms'_Hirshfeld_moments_muB": [0.0, 0.0, 0.0, 0.0, 0.0, 0.0], "moment_of_the_cell_muB": 0.0, "work_function_eV": 4.5, "binding_within_the_cluster_lifted_off_and_frozen_eV": 10.45, "binding_of_that_frozen_cluster_to_the_slab_eV": 15.97, "distance_to_its_periodic_image_ang": 5.0, "atoms_from_its_middle_ang": ["Au -1.02 -2.71 -0.37", "Au -1.06 0.26 -0.31", "Au 1.61 -1.25 -0.35", "Au -0.11 -1.22 1.75", "Au 1.58 1.73 -0.34", "Au -1.00 3.19 -0.38"], "nearest_slab_atoms_ang": ["Ta 0.72 3.21 -2.45", "Ta 3.27 -1.23 -2.47", "Ta -1.89 1.71 -2.45", "Ta -1.86 -4.20 -2.46", "Ta -1.86 4.68 -2.46", "Ta 0.71 0.25 -2.43", "Ta -1.90 -1.24 -2.48", "Ta 0.71 -2.73 -2.47", "Ta 3.29 1.71 -2.47"]}}, "lone_adatom": {"binding_against_the_free_atom_eV": {"PBEsol": 4.61, "r²SCAN+rVV10": 4.72, "RPBE": 3.62}, "in_PBEsol": {"each_atom's_nearest_in_the_slab_ang": ["Ta 2.68, Ta 2.68, Ta 2.68"], "heights_over_the_clean_slab's_highest_atom_but_H_ang": [2.05], "largest_move_of_a_slab_atom_but_H_ang": 0.05, "bader_charge_e": -0.65, "atoms'_Hirshfeld_moments_muB": [0.0], "moment_of_the_cell_muB": 0.0, "work_function_eV": 4.73}}, "free_atom's_unpaired_electrons": {"PBEsol": 1.0, "r²SCAN+rVV10": 1.0, "RPBE": 1.0}, "bulk_metal_cohesive_energy_eV": {"PBEsol": 3.73, "r²SCAN+rVV10": 3.82, "RPBE": 2.46}, "clean_slab_in_PBEsol": {"work_function_eV": 5.13}, "other_runs": "Those of the lone adatom, the clean slab and the other references are in this pair's record of two atoms, and each smaller cluster's in its own.", "notes_on_the_results": {"doubts": ["With 6 Au a learned potential gave a lower structure that came too near its periodic image, such as an endless chain, so a larger cell may hold a lower and longer shape.", "The program questioned the state or energy of the flat cluster of 5 in r²SCAN+rVV10 (unconfirmed_state), the heaped cluster of 5 in r²SCAN+rVV10 (unconfirmed_state), the flat cluster in r²SCAN+rVV10 (unconfirmed_state), the heaped cluster in r²SCAN+rVV10 (unconfirmed_state) and the clean slab in r²SCAN+rVV10 (lower_energy_magnetic_state, unconfirmed_state).", "The clean slab is magnetic in r²SCAN+rVV10, which may be an artefact, and the energies there include whatever of that magnetism the metal quenches."]}, "run_times": ["relaxations with a learned potential, and not DFT, 5 runs (90 atoms): 1 to 19 s each on one shared H100.", "search for a cluster's structures on the learned potential PET-MAD-S v1.6.0 (90 atoms): 198 s on 8 vCPUs (AMD EPYC).", "search for a cluster's structures on the learned potential PET-OMat-S v1.0.0 (90 atoms): 284 s on 8 vCPUs (AMD EPYC).", "PBEsol points of a first look at a cluster, in the DFT code, 9 runs (90 atoms): 73 to 123 s each on 8 vCPUs (AMD EPYC, Intel Xeon).", "PBEsol points of a first look at a cluster (first steps chosen on PET-MAD-S v1.6.0, corrected to them), in the DFT code, 5 runs (90 atoms): 88 to 181 s each on 8 vCPUs (AMD EPYC, Intel Xeon).", "PBEsol points of a first look at a cluster (first steps chosen on PET-OMat-S v1.0.0, corrected to them), in the DFT code, 7 runs (90 atoms): 89 to 173 s each on 8 vCPUs (AMD EPYC, Intel Xeon).", "PBEsol points that relax a cluster, with the search for lower states (first steps chosen on PET-OMat-S v1.0.0, corrected to them), in the DFT code, 2 runs (90 atoms): 519 to 1,437 s each on 16 vCPUs (AMD EPYC, AMD EPYC 9755).", "PBEsol points that relax a cluster, with the search for lower states (first steps chosen on PET-MAD-S v1.6.0, corrected to them), in the DFT code (90 atoms): 687 s on 16 vCPUs (Intel Xeon).", "r²SCAN+rVV10 points that relax a cluster, with the search for lower states (first steps chosen on PET-OMat-S v1.0.0, corrected to them), in the DFT code (90 atoms): 6,127 s on 16 vCPUs (Intel Xeon).", "RPBE points that relax a cluster, with the search for lower states (first steps chosen on PET-OMat-S v1.0.0, corrected to them), in the DFT code (90 atoms): 1,180 s on 16 vCPUs (AMD EPYC).", "PBEsol single points of a cluster lifted off its slab, with the search for lower states, in the DFT code, 2 runs (6 atoms): 24 to 77 s each on 8 vCPUs (AMD EPYC 9755, Intel Xeon).", "r²SCAN+rVV10 points that relax a cluster, with the search for lower states (first steps chosen on PET-MAD-S v1.6.0, corrected to them), in the DFT code (90 atoms): 3,984 s on 16 vCPUs (Intel Xeon).", "RPBE points that relax a cluster, with the search for lower states (first steps chosen on PET-MAD-S v1.6.0, corrected to them), in the DFT code (90 atoms): 1,423 s on 16 vCPUs (AMD EPYC)."]}